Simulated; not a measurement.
{"property": "nucleation of a metal on a surface: a small cluster, flat against heaped", "metal": "Cu", "atoms": 6, "substrate": "bare α-Al₂O₃(0001)", "series": ["Cu clusters on bare α-Al₂O₃(0001), by the number of atoms", "Clusters of 6 atoms on bare α-Al₂O₃(0001), by the metal", "Clusters of 6 Cu atoms, by the substrate"], "slab": "The slab was cut from the bulk crystal, with 4 Al–O₃–Al layers, of which the lowest is held. Its back is bare and relaxed. Its cell has 140 atoms.", "method": "Plane-wave PAW DFT, with a dipole correction, a 2×2 k-mesh and 0.03 eV of Gaussian smearing, from which the energies are extrapolated to none. r²SCAN+rVV10 (cutoff 570 eV) chose the structures. PBEsol (510 eV) and rev-vdW-DF2 (510 eV) relaxed those again wherever they give a value, with no wider search. All are on r²SCAN+rVV10's lattice. HSE06+D3(BJ) (510 eV) gives single points on r²SCAN+rVV10's structures. In the DFT code each final energy had a search for lower electronic states with collinear spins, which doesn't try every magnetic order. There is no spin–orbit, zero-point or thermal term, and no vibrations were calculated. The free atom is in each method's lowest state, which needn't be the real atom's.", "search": "The learned potentials PET-MAD-S v1.6.0 and PET-OMat-S v1.0.0 (with D3) and a third one relaxed 490 random, grown and altered starts, and any that split or came within 4.3 Å of its periodic image was dropped. r²SCAN+rVV10 at 450 eV on a 1×1 k-mesh shifted off Γ began to relax 23 of their low structures, and went on with 6, of which 3 had the full settings. A potential also chose some of the relaxations' steps, but every structure here ends on DFT's own forces (at most 0.06 eV/Å, or 0.08 in the other relaxed methods).", "definitions": "A cluster is heaped if an atom sits on top of others, or stands over 1.2 Å above one and clearly further from the slab, so an upright one counts. Any other is called flat, and can be tilted, puckered or even three-dimensional. Either may be a saddle. One under which a bond of the slab has parted counts apart, as reacted. Reactions, alloying and defects weren't searched for. But for their difference, the energies are of the lower of flat and heaped, and a positive binding is a gain.", "known_errors": "This method missed our own marks against measurements. In r²SCAN+rVV10, dimers' binding on metals had a median error of 47% (0.09 eV; always guessing the measured median gives 34%), too strong in 6 of 14, with the right sign in 10 of 11 changes over 0.1 eV. Lone atoms' binding, nearly all on metals, had a median error of 26% (0.53 eV; always guessing the measured median gives 15%), too strong in 21 of 26, with the right sign in 48 of 62 changes over 0.1 eV. Whether the flat cluster of six is the lower gave the observed wetting in 50 of 59 pairs, and wrongly said 'wets' in 9 and 'does not wet' in 0, while guessing that metals alone are wetted gets 50. No nitride, silica or passivated face was among these. A search of twice the effort from another seed, on 25 random pairs of this sort, ended over 0.1 eV lower for 8 of 129 structures and as much higher for 1 (by at most 1.2 eV, or 11% of that one's binding against free atoms). It found 6 forms that the first hadn't, and missed 3. With a denser mesh (and a metal one layer thicker) or a wider sheet, the binding per atom of 12 clusters of four against free atoms moved by at most 0.09 eV (2%). Heaped less flat moved by at most 0.11 eV (10% of its mean size), but for one case whose new search missed the lowest heap, by 2.0 eV.", "note": "Its flat form's atoms differ in height by 1.2 Å, so that form isn't a level layer.", "energies_eV": {"heaped less flat, for the whole cluster (positive if flat is lower)": {"r²SCAN+rVV10": 0.5, "PBEsol": 0.45, "rev-vdW-DF2": 0.45, "HSE06+D3(BJ)": 0.25}, "binding per atom, against lone adatoms": {"r²SCAN+rVV10": 1.54, "PBEsol": 1.68, "rev-vdW-DF2": 1.51, "HSE06+D3(BJ)": 1.41}, "binding of the last atom, against a lone adatom": {"r²SCAN+rVV10": 2.53, "PBEsol": 2.66, "rev-vdW-DF2": 2.44}, "energy per atom over the bulk metal": {"r²SCAN+rVV10": 1.19, "PBEsol": 1.19, "rev-vdW-DF2": 1.03}, "binding per atom, against free atoms": {"r²SCAN+rVV10": 2.95, "PBEsol": 2.88, "rev-vdW-DF2": 2.57, "HSE06+D3(BJ)": 2.48}, "binding against two clusters, of 4 and 2 atoms": {"r²SCAN+rVV10": 2.37, "PBEsol": 2.21, "rev-vdW-DF2": 1.89, "HSE06+D3(BJ)": 1.51}, "binding against two clusters, of 3 and 3 atoms": {"r²SCAN+rVV10": 3.04, "PBEsol": 3.0, "rev-vdW-DF2": 2.56}}, "agreement_on_the_sign": {"heaped less flat, for the whole cluster (positive if flat is lower)": "all 4 methods agree", "binding per atom, against lone adatoms": "all 4 methods agree"}, "structures_in_r²SCAN+rVV10": {"surface_cell_ang": [[12.58, 0.0], [-6.29, 10.89]], "flat": {"shape": "three-dimensional", "raised_atoms": 0, "distances_between_neighbours_ang": [2.37, 2.37, 2.37, 2.37, 2.37, 2.37, 2.45, 2.45, 2.45], "each_atom's_nearest_in_the_slab_ang": ["Al 2.52", "Al 2.52", "Al 2.52", "O 2.12, O 2.16, O 2.39", "O 2.12, O 2.16, O 2.39", "O 2.12, O 2.16, O 2.39"], "heights_over_the_clean_slab's_highest_atom_but_H_ang": [2.59, 2.59, 2.59, 1.44, 1.44, 1.44], "largest_move_of_a_slab_atom_but_H_ang": 0.43, "bader_charge_e": -0.06, "atoms'_Hirshfeld_moments_muB": [0.0, 0.0, 0.0, 0.0, 0.0, 0.0], "moment_of_the_cell_muB": 0.0, "highest_filled_and_lowest_empty_level_on_the_mesh_from_the_vacuum_eV": [-5.05, -3.43], "binding_within_the_cluster_lifted_off_and_frozen_eV": 11.72, "binding_of_that_frozen_cluster_to_the_slab_eV": 5.97, "distance_to_its_periodic_image_ang": 8.7, "atoms_from_its_middle_ang": ["Cu 0.99 -1.01 0.58", "Cu 0.38 1.36 0.58", "Cu -1.37 -0.35 0.58", "Cu -1.66 1.70 -0.58", "Cu -0.64 -2.28 -0.58", "Cu 2.30 0.58 -0.58"], "nearest_slab_atoms_ang": ["O -2.92 1.11 -2.17", "O 2.42 1.97 -2.17", "O 0.50 -3.08 -2.17", "O 1.53 -0.45 -2.31", "O -1.16 -1.10 -2.31", "O -0.37 1.55 -2.31", "O -2.03 -3.50 -2.10", "O -2.01 3.51 -2.10", "O 4.04 -0.01 -2.10", "Al -2.65 -0.53 -1.59", "Al 1.79 -2.03 -1.59", "Al 0.86 2.56 -1.59", "Al -1.78 2.06 -3.43", "Al -0.89 -2.57 -3.43", "Al 2.67 0.51 -3.43"]}, "heaped": {"shape": "three-dimensional", "raised_atoms": 1, "distances_between_neighbours_ang": [2.27, 2.31, 2.35, 2.36, 2.37, 2.38, 2.39, 2.43, 2.54, 2.59, 3.12], "each_atom's_nearest_in_the_slab_ang": ["Al 2.44", "O 2.12, O 2.24", "O 3.92", "O 1.93", "Al 2.55", "O 2.18, O 2.21, O 2.23"], "heights_over_the_clean_slab's_highest_atom_but_H_ang": [2.64, 1.56, 3.56, 1.67, 2.79, 1.43], "largest_move_of_a_slab_atom_but_H_ang": 0.69, "bader_charge_e": 0.04, "atoms'_Hirshfeld_moments_muB": [0.0, 0.0, 0.0, 0.0, 0.0, 0.0], "moment_of_the_cell_muB": 0.0, "highest_filled_and_lowest_empty_level_on_the_mesh_from_the_vacuum_eV": [-4.5, -3.18], "binding_within_the_cluster_lifted_off_and_frozen_eV": 11.53, "binding_of_that_frozen_cluster_to_the_slab_eV": 5.66, "distance_to_its_periodic_image_ang": 8.6, "atoms_from_its_middle_ang": ["Cu 0.45 1.23 0.36", "Cu -1.67 1.04 -0.72", "Cu -1.21 -0.16 1.29", "Cu -0.93 -1.39 -0.60", "Cu 1.07 -1.12 0.51", "Cu 2.29 0.40 -0.84"], "nearest_slab_atoms_ang": ["O -1.37 -1.25 -2.48", "O -0.59 1.39 -2.51", "O 2.20 1.82 -2.49", "O 1.33 -0.62 -2.56", "O 3.82 -0.16 -2.35", "O -3.14 0.96 -2.40", "Al 0.68 2.39 -1.77", "Al 1.54 -2.18 -1.76", "Al 2.44 0.37 -3.68", "O 0.31 -3.24 -2.42", "O -2.25 3.38 -2.39", "Al -2.01 1.95 -3.59", "Al -0.19 -0.15 -3.35", "Al -2.98 -0.70 -2.96", "O -2.28 -3.69 -2.40", "Al 5.16 0.88 -2.26", "Al -1.07 -2.77 -3.57"]}}, "states_in_HSE06+D3(BJ)": {"flat": {"moment_of_the_cell_muB": 0.0, "highest_filled_and_lowest_empty_level_on_the_mesh_from_the_vacuum_eV": [-5.24, -3.05]}, "heaped": {"moment_of_the_cell_muB": 0.0, "highest_filled_and_lowest_empty_level_on_the_mesh_from_the_vacuum_eV": [-4.73, -2.78]}, "clean slab": {"band_edges_from_the_vacuum_on_a_3x3_mesh_through_Gamma_eV": [-7.36, -1.19]}, "D3's_part_of_heaped_less_flat_which_can_jump_with_coordination_eV": 0.14}, "lone_adatom": {"binding_against_the_free_atom_eV": {"r²SCAN+rVV10": 1.41, "PBEsol": 1.2, "rev-vdW-DF2": 1.07, "HSE06+D3(BJ)": 1.07}, "in_r²SCAN+rVV10": {"each_atom's_nearest_in_the_slab_ang": ["O 2.03, O 2.24"], "heights_over_the_clean_slab's_highest_atom_but_H_ang": [1.51], "largest_move_of_a_slab_atom_but_H_ang": 0.37, "bader_charge_e": 0.06, "atoms'_Hirshfeld_moments_muB": [0.6], "moment_of_the_cell_muB": 1.0, "highest_filled_and_lowest_empty_level_on_the_mesh_from_the_vacuum_eV": [-4.39, -2.95]}}, "free_atom's_unpaired_electrons": {"r²SCAN+rVV10": 1.0, "PBEsol": 1.0, "rev-vdW-DF2": 1.0, "HSE06+D3(BJ)": 1.0}, "bulk_metal_cohesive_energy_eV": {"r²SCAN+rVV10": 4.14, "PBEsol": 4.08, "rev-vdW-DF2": 3.6}, "clean_slab_in_r²SCAN+rVV10": {"band_edges_from_the_vacuum_on_a_3x3_mesh_through_Gamma_eV": [-6.64, -1.28]}, "other_runs": "Those of the lone adatom, the clean slab and the other references are in this pair's record of two atoms, and each smaller cluster's in its own.", "run_times": ["relaxations with a learned potential, and not DFT, 5 runs (146 atoms): 2 to 41 s each on one shared H100.", "search for a cluster's structures on the learned potential PET-MAD-S v1.6.0 (146 atoms): 1,194 s on 8 vCPUs (AMD EPYC).", "search for a cluster's structures on the learned potential PET-OMat-S v1.0.0 (146 atoms): 717 s on 8 vCPUs (AMD EPYC).", "r²SCAN+rVV10 points of a first look at a cluster, in the DFT code, 10 runs (146 atoms): 97 to 141 s each on 8 vCPUs (AMD EPYC).", "r²SCAN+rVV10 points of a first look at a cluster (first steps chosen on PET-MAD-S v1.6.0, corrected to them), in the DFT code, 7 runs (146 atoms): 113 to 168 s each on 8 vCPUs (AMD EPYC).", "r²SCAN+rVV10 points of a first look at a cluster (first steps chosen on PET-OMat-S v1.0.0, corrected to them), in the DFT code, 6 runs (146 atoms): 108 to 152 s each on 8 vCPUs (AMD EPYC).", "r²SCAN+rVV10 points that relax a cluster (first steps chosen on PET-OMat-S v1.0.0, corrected to them), in the DFT code, 2 runs (146 atoms): 70 to 93 s each on 8 vCPUs (AMD EPYC).", "r²SCAN+rVV10 points that relax a cluster, in the DFT code, 2 runs (146 atoms): 58 to 108 s each on 8 vCPUs (AMD EPYC, Intel Xeon).", "r²SCAN+rVV10 points that relax a cluster (first steps chosen on PET-MAD-S v1.6.0, corrected to them), in the DFT code, 2 runs (146 atoms): 60 to 102 s each on 8 vCPUs (AMD EPYC).", "r²SCAN+rVV10 points that relax a cluster, with the search for lower states (first steps chosen on PET-OMat-S v1.0.0, corrected to them), in the DFT code (146 atoms): 428 s on 16 vCPUs (AMD EPYC).", "r²SCAN+rVV10 points that relax a cluster, with the search for lower states (first steps chosen on PET-MAD-S v1.6.0, corrected to them), in the DFT code (146 atoms): 461 s on 16 vCPUs (AMD EPYC).", "r²SCAN+rVV10 points that relax a cluster, with the search for lower states, in the DFT code (146 atoms): 531 s on 16 vCPUs (AMD EPYC).", "PBEsol points that relax a cluster, with the search for lower states (first steps chosen on PET-OMat-S v1.0.0, corrected to them), in the DFT code (146 atoms): 144 s on 16 vCPUs (AMD EPYC).", "rev-vdW-DF2 points that relax a cluster, with the search for lower states (first steps chosen on PET-OMat-S v1.0.0, corrected to them), in the DFT code (146 atoms): 127 s on 16 vCPUs (AMD EPYC).", "HSE06+D3(BJ) single point of a cluster on its slab, with the search for lower states, in the DFT code, 2 runs (146 atoms): 55 to 58 s each on one H200.", "r²SCAN+rVV10 single points of a cluster lifted off its slab, with the search for lower states, in the DFT code, 2 runs (6 atoms): 58 to 86 s each on 8 vCPUs (AMD EPYC).", "PBEsol points that relax a cluster, with the search for lower states (first steps chosen on PET-MAD-S v1.6.0, corrected to them), in the DFT code (146 atoms): 151 s on 16 vCPUs (AMD EPYC).", "rev-vdW-DF2 points that relax a cluster, with the search for lower states (first steps chosen on PET-MAD-S v1.6.0, corrected to them), in the DFT code (146 atoms): 133 s on 16 vCPUs (AMD EPYC)."]}